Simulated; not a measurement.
{"formula": "Ni5GeTe2", "space_group": "I4/mmm", "property": "magnetic ground state among collinear orders", "method": {"name": "r²SCAN+rVV10", "program": "dft", "known_error": "On metals of V to Ni other than oxides and halides in our tests, it told rightly whether a magnet has a net moment or is an antiferromagnet in 82 of 96, made strong magnets' net moments 14% too large on average, and gave moments to 13 of 22 that have no magnetic order. Its competing phases and elements may have used any of our builds. Put on one zero, their energies agreed within 0.13 meV per atom in nine of ten, but about one magnetic run in fifty ended in another state."}, "notes": ["The moments are spins alone, and a site's is that within a sphere whose radius is about 0.4 of its atom's shortest bond.", "A label such as Ni2 counts that element's sites, in the structure's order.", "The values with spin–orbit coupling rest on a further run, with no atom moved and the spins started along c. All the others leave it out.", "Plain r²SCAN's moments in the antiferromagnetic metals that we tested were about right where the measured ones are large, but 1 to 2 μB too high where those are about 2 μB or less. Plain r²SCAN also gives moments, small or large, to many metals that have no magnetic order."], "caution": "Some of these results are doubtful; see the notes after them.", "structure": {"cell": {"a": 3.64, "c": 19.217}, "sites": [["Ni", "2a", 0, 0, 0], ["Ni", "8g", 0, 0.5, 0.0868], ["Ge", "2b", 0, 0, 0.5], ["Te", "4e", 0, 0, 0.175]], "relaxed_in": "r²SCAN+rVV10", "starting_structure": "a guess, made by putting other elements into another crystal's structure, and relaxing or resizing it with learned potentials"}, "values": {"magnetic_order": "antiferromagnetic", "kind_of_order_is_decided_in_this_method": false, "net_moment_μB_per_formula_unit": 0.0, "site_moments_μB": {"Ni2": [0.17, -0.17]}, "with_spin_orbit": {"net_spin_moment_μB_per_formula_unit": 0.0}, "without_it_on_the_same_k_points": {"net_spin_moment_μB_per_formula_unit": 0.18}, "list_of_orders": [{"order": "the ground state's order (spins opposed in all of the Ni2–Ni2 pairs at 3.33 Å)", "energy_meV_per_magnetic_atom": -1.3}, {"order": "no moments", "energy_meV_per_magnetic_atom": 0}]}, "ground_state": {"method": "r²SCAN+rVV10", "program": "dft", "energy_above_hull_meV_per_atom": 0}, "notes_on_the_results": {"notes": ["By their coarse meshes of k-points, the list's energies can be several meV off.", "The magnetic order is undecided, since the lowest states are too close to rank with confidence. The values are for one of them. Spins are parallel out to 2.57 Å, and opposed in all of the Ni2–Ni2 pairs at 3.33 Å and in none at 3.64 Å. The spins form alternating (001) layers, 3.3 to 6.3 Å apart. Only some starts reach its moments, and DFT often gives such a metal moments that the real one lacks, so this one's may not be real.", "This is the lowest state found from 15 collinear starts. The list's distances and energies, per magnetic atom, are from rougher runs with fewer k-points, on the structure relaxed from parallel spins. With the two compared states relaxed and with the full k-points, this state lies 0.6 meV per magnetic atom below the state without moments. The atoms that count as magnetic here are 4/5 of the Ni.", "The moments vanish in a run with spin–orbit coupling, so the magnetic order that is given may exist only without it."]}}